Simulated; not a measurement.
{"material": "Ibam Ba₂ZnAs₂(010) on P-4m2 HgCdTe₂(100) [zincblende (110)]", "family": "junctions of semiconductors and insulators", "design": {"substrate": "HgCdTe2", "film": "Ba2ZnAs2", "fit": 1}, "method": "One abrupt interface between two stoichiometric slabs in vacuum, at 0 K, with the film strained to the substrate. Indices are on the axes of each space group's standard setting. Each crystal was relaxed beforehand in r²SCAN+rVV10 in VASP. The learned potential PET-MAD ranked its faces and endings, and with D3 chose the arrangement, and but for magnetic metals and some other magnets set the film's thinning and inner displacements and each slab's far face, which DFT holds as they are. r²SCAN+rVV10 in our DFT code (PAW, 480 eV, dipole correction) relaxed up to 6 Å on each side of the interface, and the same atoms of each slab alone, for up to three pairs of endings. The values are those of the pair with the highest work of separation less the cost of its two cuts, which is the potential's less what the bare slabs gain in DFT. Band edges are those of the unstrained bulk crystals in HSE06, plus any spin–orbit shift from r²SCAN in VASP, lined up by the atoms' potentials in each slab's middle, and followed to the interface along any field there.", "check_against_measurements": {"summary": "The valence offsets were compared with published measurements on 103 pairs, whatever face was measured, and the conduction offsets on 40, many of them derived from measured gaps. They were 0.91 and 0.93 eV off (root mean square). Half of the valence offsets were within 0.38 eV, but 19 missed by over 1 eV, and the worst by 3.9 eV. Sorted afterwards, those with a face that is said to be made neutral by a partly filled plane, or with a warning of a field, did no better than predicting no change, and those with a gap of over 6 eV were about 1.2 eV off. The work and the dipole are unchecked. About a fifth of the library was added after this comparison: most of its magnets, ordered alloys and semimetals, every crystal of over 24 atoms, and those with Pr, Nd or a noble gas.", "properties": {"valence offset": {"bar": "missed, with a mean error in a change of 0.92 eV, against a bar of 0.35 and 1.76 for predicting no change", "least_change_taken_as_resolved": "0.95 eV"}, "conduction offset": {"bar": "missed, with a mean error in a change of 0.70 eV, against a bar of 0.35 and 1.42 for predicting no change", "least_change_taken_as_resolved": "0.95 eV"}}}, "known_limit": "Our DFT code often warns that a k-mesh, which is shifted off Γ, lacks the crystal's symmetry. For 107 bulk crystals with that warning, the HSE06 gaps were within 0.1 eV of VASP's. Its effect on the slabs is untested.", "warnings": ["Spin–orbit coupling may close or invert HgCdTe₂'s gap, which these edges don't allow for, so they may be out by a few tenths of an eV.", "Under this face, HgCdTe₂'s ordered cell has planes with unlike shares of Hg and Cd, where a random alloy's are alike. So its bare levels and the values belong to this ordering and ending, and needn't be the alloy's.", "HgCdTe₂ is a small ordered cell, which stands for a crystal whose mixed atoms are usually disordered. Its gap and band edges may differ from a random one's by a few tenths of an eV.", "Nothing tests how far the two crystals would react in time, or whether this interface could be grown. Other faces, endings or oxygen contents can give very different values."], "caution": "Some of these results are doubtful; see the notes after them.", "substrate": {"formula": "HgCdTe2", "space_group": "P-4m2", "lattice_lengths_A": [4.609, 4.609, 6.555], "face": "(100)", "cells_in_the_ending": 1, "outer_planes_before_relaxing": "HgTe, CdTe at 2.3 Å", "on_the_relaxed_bare_face": "each element's outermost atom lies at a depth of 0.0 Å for Te, 0.8 Å for Hg and 2.4 Å for Cd", "hse06_gap_eV": 0.43, "r2scan_rvv10_gap_without_spin_orbit_coupling_eV": 0.29, "spin_orbit_coupling_included": true, "bare_ionisation_energy_eV": 5.21, "bare_electron_affinity_eV": 4.78}, "film": {"formula": "Ba2ZnAs2", "space_group": "Ibam", "lattice_lengths_A": [6.881, 13.437, 6.543], "face": "(010)", "cells_in_the_ending": 1, "outer_planes_before_relaxing": "Ba₂, As₂ at 0.4 Å, Zn₂ at 1.9 Å", "on_the_relaxed_bare_face": "each element's outermost atom lies at a depth of 0.0 Å for Ba, 0.4 Å for As and 1.9 Å for Zn", "note": "The lattice lengths are the unstrained crystal's, and the bare levels the strained film's.", "hse06_gap_eV": 1.12, "r2scan_rvv10_gap_without_spin_orbit_coupling_eV": 0.87, "spin_orbit_coupling_included": true, "bare_ionisation_energy_eV": 2.96, "bare_electron_affinity_eV": 1.85}, "fit": "2 cells of Ba₂ZnAs₂(010) on 3 of HgCdTe₂(100), with [001] along [001], in 90.6 Å² and 140 atoms; the film is strained by +0.5% and +0.2% in the plane and −0.1% along its normal", "values": {"valence_offset_eV": 0.67, "conduction_offset_eV": 1.35, "work_of_separation_J_per_m2": 0.47, "shortest_distance_across_A": 2.66, "interface_dipole_eV": -1.58, "alignment": "a broken gap (type III), with the lower conduction edge in HgCdTe₂ and the higher valence edge in Ba₂ZnAs₂"}, "standard_errors": {"valence_offset_eV": 0.2, "conduction_offset_eV": 0.2, "interface_dipole_eV": 0.21, "shortest_distance_across_A": 0.02}, "definitions": {"valence_offset_eV": "The film's valence edge less the substrate's.", "conduction_offset_eV": "The film's conduction edge less the substrate's.", "work_of_separation_J_per_m2": "The energy to part the interface into two relaxed slabs, with the film still strained.", "shortest_distance_across_A": "The shortest distance between an atom of the substrate and one of the film.", "interface_dipole_eV": "How far joining raises the film's levels against the substrate's, from where a common vacuum level puts them.", "standard_errors": "Rough allowances for tied endings, a field in a slab, charge in r²SCAN's bands or a semimetal's gap on the k-mesh. They aren't statistical, and leave out the method's own error."}, "search": ["the learned potential PET-MAD, with D3's dispersion, relaxed 32 placings of 2 pairs of endings, and has a work of separation of 0.51 J/m² for this one", "HgCdTe₂ ends, before relaxing and in one cell of its face, in HgTe, CdTe at 2.3 Å", "Ba₂ZnAs₂ ends, before relaxing and in one cell of its face, in Ba₂, As₂ at 0.4 Å, Zn₂ at 1.9 Å", "HgCdTe₂'s indices are on its ordered cell's axes, and its (100) is the (110) face of its parent zincblende"], "other_endings": ["in the same DFT with HgCdTe₂ ending in CdTe, HgTe at 2.3 Å, which ranks 0.00 J/m² behind: valence offset +0.68 eV, conduction offset +1.36 eV, dipole −1.46 eV and work of separation 0.46 J/m², with a bare ionisation energy of 5.10 eV for HgCdTe₂ and As–Cd nearest across (its joined cell's furthest atom, of Cd, moved 1.13 Å; less sure, for charge in r²SCAN's own bands)", "another pair of endings ties with the first, in this ranking or in the potential's alone, so its values could have come first"], "bonding": "shortest distance across 2.66 Å (As–Hg, the film's atom first); contacts within 1.17 times their covalent radii and 0.7 Å of both atoms' shortest: As–Hg 1.1 per nm² at 2.66 Å, Ba–Te 5.5 per nm² at 3.47–3.93 Å, Ba–Hg 1.1 per nm² at 3.73 Å", "structure": {"cell_A": [[0.0, 6.555, 0.0], [-13.827, 0.0, 0.0], [0.0, 0.0, 61.44]], "symbols": "Cd Te Hg Te Cd Te Hg Te Cd Te Hg Te Cd Te Hg Te Cd Te Hg Te Cd Te Hg Te Cd Te Hg Te Cd Te Hg Te Cd Te Hg Te Cd Te Hg Te Cd Te Hg Te Cd Te Hg Te Cd Te Hg Te Cd Te Hg Te Cd Te Hg Te Ba Ba As As Zn Zn As As Ba Ba Ba Ba As As Zn Zn As As Ba Ba Ba Ba As As Zn Zn As As Ba Ba Ba Ba As As Zn Zn As As Ba Ba Ba Ba As As Zn Zn As As Ba Ba Ba Ba As As Zn Zn As As Ba Ba Ba Ba As As Zn Zn As As Ba Ba Ba Ba As As Zn Zn As As Ba Ba", "substrate_atoms": 60, "positions_from_the_learned_potential_A": [[-6.91, 2.85, 7.65], [-9.21, 1.51, 6.83], [-9.22, 0.12, 9.26], [-6.91, 4.98, 9.43], [-6.91, 3.28, 11.68], [-9.22, 1.65, 11.68], [-9.22, 0.0, 13.98], [-6.91, 4.91, 13.98], [-6.91, 3.28, 16.29], [-9.22, 1.65, 16.29], [-9.22, 0.0, 18.59], [-6.91, 4.91, 18.59], [-6.91, 3.28, 20.9], [-9.22, 1.65, 20.9], [-9.22, 0.0, 23.2], [-6.91, 4.91, 23.2], [-6.91, 3.3, 25.48], [-9.28, 1.81, 25.43], [-9.32, 6.19, 27.1], [-6.94, 4.87, 27.81], [-2.3, 2.85, 7.65], [-4.61, 1.51, 6.83], [-4.61, 0.12, 9.26], [-2.3, 4.98, 9.43], [-2.3, 3.28, 11.68], [-4.61, 1.65, 11.68], [-4.61, 0.0, 13.98], [-2.3, 4.91, 13.98], [-2.3, 3.28, 16.29], [-4.61, 1.65, 16.29], [-4.61, 0.0, 18.59], [-2.3, 4.91, 18.59], [-2.3, 3.28, 20.9], [-4.61, 1.65, 20.9], [-4.61, 0.0, 23.2], [-2.3, 4.91, 23.2], [-2.02, 3.22, 25.43], [-4.53, 1.81, 25.38], [-4.64, 6.18, 26.96], [-2.43, 4.75, 27.79], [-11.52, 2.85, 7.65], [-13.82, 1.51, 6.83], [-13.82, 0.12, 9.26], [-11.52, 4.98, 9.43], [-11.52, 3.28, 11.68], [0.0, 1.65, 11.68], [0.0, 0.0, 13.98], [-11.52, 4.91, 13.98], [-11.52, 3.28, 16.29], [0.0, 1.65, 16.29], [0.0, 0.0, 18.59], [-11.52, 4.91, 18.59], [-11.52, 3.28, 20.9], [0.0, 1.65, 20.9], [0.0, 0.0, 23.2], [-11.52, 4.91, 23.2], [-11.77, 3.26, 25.48], [-13.81, 1.37, 25.84], [-0.07, 6.32, 28.59], [-11.49, 4.72, 27.92], [-7.79, 6.29, 54.6], [-11.75, 3.01, 54.61], [-8.38, 3.01, 54.16], [-11.16, 6.29, 54.16], [-9.77, 1.37, 52.7], [-9.77, 4.65, 52.7], [-11.17, 3.01, 51.32], [-8.37, 6.29, 51.32], [-11.9, 6.29, 50.87], [-7.64, 3.01, 50.88], [-11.11, 3.01, 47.93], [-8.42, 6.28, 47.93], [-11.85, 6.3, 47.52], [-7.69, 2.99, 47.52], [-6.31, 4.65, 46.07], [-6.31, 1.37, 46.06], [-7.69, 6.27, 44.61], [-11.86, 3.03, 44.61], [-8.42, 3.0, 44.2], [-11.12, 6.29, 44.2], [-7.66, 6.29, 41.21], [-11.88, 3.01, 41.21], [-8.39, 3.02, 40.8], [-11.14, 6.27, 40.8], [-9.77, 1.37, 39.36], [-9.77, 4.65, 39.34], [-11.14, 2.99, 37.9], [-8.4, 6.3, 37.9], [-11.88, 6.28, 37.49], [-7.66, 3.01, 37.49], [-11.05, 2.98, 34.54], [-8.43, 6.26, 34.56], [-11.94, 6.24, 34.16], [-7.73, 2.98, 34.13], [-13.19, 4.56, 32.68], [-13.2, 1.42, 32.72], [-7.74, 6.29, 31.35], [-11.84, 2.95, 31.32], [-8.22, 3.01, 30.55], [-11.06, 6.3, 30.93], [-0.87, 6.29, 54.6], [-4.84, 3.01, 54.61], [-1.47, 3.01, 54.16], [-4.25, 6.29, 54.16], [-2.86, 1.37, 52.7], [-2.86, 4.65, 52.7], [-4.26, 3.01, 51.32], [-1.46, 6.29, 51.32], [-4.98, 6.29, 50.87], [-0.73, 3.01, 50.88], [-4.2, 3.01, 47.93], [-1.51, 6.28, 47.93], [-4.94, 6.3, 47.52], [-0.77, 2.99, 47.52], [-13.22, 4.65, 46.07], [-13.23, 1.37, 46.06], [-0.77, 6.27, 44.61], [-4.94, 3.03, 44.61], [-1.51, 3.0, 44.2], [-4.2, 6.29, 44.2], [-0.74, 6.29, 41.21], [-4.96, 3.01, 41.21], [-1.48, 3.02, 40.8], [-4.23, 6.27, 40.8], [-2.85, 1.37, 39.36], [-2.86, 4.65, 39.34], [-4.23, 2.99, 37.9], [-1.49, 6.3, 37.9], [-4.96, 6.28, 37.49], [-0.75, 3.01, 37.49], [-4.2, 2.98, 34.51], [-1.54, 6.27, 34.51], [-4.92, 6.24, 34.09], [-0.87, 3.01, 34.05], [-6.35, 4.59, 32.71], [-6.33, 1.35, 32.71], [-0.75, 6.33, 31.2], [-4.96, 2.94, 31.29], [-1.45, 2.98, 30.64], [-4.49, 6.17, 30.61]], "relaxed_positions_A": [[-6.91, 2.85, 7.65], [-9.21, 1.51, 6.83], [-9.22, 0.12, 9.26], [-6.91, 4.98, 9.43], [-6.91, 3.28, 11.68], [-9.22, 1.65, 11.68], [-9.22, 0.0, 13.98], [-6.91, 4.91, 13.98], [-6.91, 3.28, 16.29], [-9.22, 1.65, 16.29], [-9.22, 0.0, 18.59], [-6.91, 4.91, 18.59], [-6.91, 3.28, 20.9], [-9.22, 1.65, 20.9], [-9.22, 0.0, 23.2], [-6.91, 4.91, 23.2], [-6.92, 3.31, 25.53], [-9.29, 1.8, 25.38], [-9.28, 6.19, 27.07], [-6.93, 4.87, 27.85], [-2.3, 2.85, 7.65], [-4.61, 1.51, 6.83], [-4.61, 0.12, 9.26], [-2.3, 4.98, 9.43], [-2.3, 3.28, 11.68], [-4.61, 1.65, 11.68], [-4.61, 0.0, 13.98], [-2.3, 4.91, 13.98], [-2.3, 3.28, 16.29], [-4.61, 1.65, 16.29], [-4.61, 0.0, 18.59], [-2.3, 4.91, 18.59], [-2.3, 3.28, 20.9], [-4.61, 1.65, 20.9], [-4.61, 0.0, 23.2], [-2.3, 4.91, 23.2], [-2.0, 3.21, 25.45], [-4.54, 1.81, 25.36], [-4.64, 6.14, 26.9], [-2.41, 4.76, 27.78], [-11.52, 2.85, 7.65], [-13.82, 1.51, 6.83], [-13.82, 0.12, 9.26], [-11.52, 4.98, 9.43], [-11.52, 3.28, 11.68], [0.0, 1.65, 11.68], [0.0, 0.0, 13.98], [-11.52, 4.91, 13.98], [-11.52, 3.28, 16.29], [0.0, 1.65, 16.29], [0.0, 0.0, 18.59], [-11.52, 4.91, 18.59], [-11.52, 3.28, 20.9], [0.0, 1.65, 20.9], [0.0, 0.0, 23.2], [-11.52, 4.91, 23.2], [-11.8, 3.26, 25.49], [-13.8, 1.34, 25.78], [-0.02, 6.23, 28.69], [-11.44, 4.7, 27.92], [-7.78, 6.28, 54.63], [-11.75, 3.0, 54.63], [-8.38, 3.0, 54.18], [-11.16, 6.28, 54.18], [-9.77, 1.36, 52.73], [-9.77, 4.64, 52.73], [-11.17, 3.0, 51.35], [-8.37, 6.28, 51.34], [-11.9, 6.28, 50.9], [-7.64, 3.0, 50.9], [-11.11, 3.0, 47.95], [-8.42, 6.27, 47.95], [-11.85, 6.29, 47.54], [-7.68, 2.98, 47.54], [-6.31, 4.64, 46.09], [-6.31, 1.36, 46.08], [-7.68, 6.26, 44.63], [-11.85, 3.02, 44.63], [-8.42, 3.0, 44.22], [-11.11, 6.28, 44.22], [-7.66, 6.28, 41.24], [-11.88, 3.0, 41.24], [-8.39, 3.02, 40.82], [-11.14, 6.26, 40.83], [-9.76, 1.36, 39.38], [-9.77, 4.64, 39.37], [-11.14, 2.98, 37.92], [-8.4, 6.29, 37.92], [-11.88, 6.27, 37.51], [-7.66, 3.0, 37.51], [-11.06, 3.0, 34.54], [-8.41, 6.27, 34.56], [-11.9, 6.26, 34.16], [-7.73, 3.0, 34.12], [-13.2, 4.59, 32.68], [-13.21, 1.41, 32.72], [-7.77, 6.31, 31.33], [-11.85, 2.96, 31.3], [-8.28, 3.03, 30.67], [-11.06, 6.33, 30.95], [-0.87, 6.28, 54.63], [-4.84, 3.0, 54.63], [-1.47, 3.0, 54.18], [-4.24, 6.28, 54.18], [-2.85, 1.36, 52.73], [-2.86, 4.64, 52.73], [-4.25, 3.0, 51.35], [-1.46, 6.28, 51.34], [-4.98, 6.28, 50.9], [-0.73, 3.0, 50.9], [-4.2, 3.0, 47.95], [-1.5, 6.27, 47.95], [-4.93, 6.29, 47.54], [-0.77, 2.98, 47.54], [-13.22, 4.64, 46.09], [-13.22, 1.36, 46.08], [-0.77, 6.26, 44.63], [-4.94, 3.02, 44.63], [-1.51, 3.0, 44.22], [-4.2, 6.28, 44.22], [-0.74, 6.28, 41.24], [-4.96, 3.0, 41.24], [-1.48, 3.02, 40.82], [-4.23, 6.26, 40.83], [-2.85, 1.36, 39.38], [-2.85, 4.64, 39.37], [-4.23, 2.98, 37.92], [-1.48, 6.29, 37.92], [-4.96, 6.27, 37.51], [-0.74, 3.0, 37.51], [-4.22, 2.99, 34.51], [-1.54, 6.27, 34.54], [-4.9, 6.26, 34.08], [-0.87, 3.02, 34.04], [-6.33, 4.61, 32.7], [-6.32, 1.36, 32.7], [-0.81, 6.33, 31.23], [-4.94, 2.96, 31.26], [-1.48, 2.98, 30.69], [-4.48, 6.2, 30.62]], "largest_force_eV_per_A": 0.056}, "notes_on_the_results": {"warnings": ["In r²SCAN's narrower gaps the two crystals' bands overlap, so charge that passes between them may make the offsets too small."]}, "run_times": ["structure search with the learned potential PET-MAD and D3 (140 atoms): 148 s on 16 vCPUs (AMD EPYC).", "r²SCAN+rVV10 potentials and edges of a bulk crystal in our DFT code, 2 runs (4 to 10 atoms): 4 to 11 s each on 16 vCPUs (AMD EPYC).", "HSE06 band edges of a bulk crystal in our DFT code, 2 runs (4 to 10 atoms): 8 to 13 s each on 16 vCPUs (AMD EPYC).", "r²SCAN+rVV10 relaxation of a slab in our DFT code, 5 runs (60 to 140 atoms): 88 to 1,513 s each on 16 vCPUs (AMD EPYC, Intel Xeon).", "r²SCAN+rVV10 single point of a slab in our DFT code, 5 runs (60 to 140 atoms): 64 to 697 s each on 16 vCPUs (Intel Xeon)."]}